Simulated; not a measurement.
{"material": "amorphous SiO₂ on 4H-SiC(0001), slab 3 of 3", "what": "A dielectric film's permittivity, and the inverse capacitance of its ideal interface, calculated in r²SCAN+rVV10", "check_against_measurements": "Neither the interface capacitance nor the permittivity was checked against measurements on such a channel. On six capacitors the same method's interface capacitance failed its check, doing worse than guessing. So it is only this model interface's, and shouldn't be taken for a real device's.", "starting_cell": "A slab has 16 Å of the channel, at r²SCAN's lattice from VASP, under 13 Å of the insulator, in a cell of 57 Å² with vacuum on both sides. Hydrogen closes the channel's back, and one of its deep planes is held. The film is one small network of tetrahedra, which stands in for the glass but repeats with the cell. Its own bonds all join a cation to an anion, hydrogen closes its top, and the interface is abrupt, with no interlayer. The channel has 7 cut bonds. By our own rule, those of its less electronegative atoms go to the film's anions, and any others to its cations. 16 networks were annealed by switching bonds under a model of springs. The learned potential PET-MAD relaxed 12 of low energy, of which 12 kept their bonds. r²SCAN in our DFT code (PAW, 500 eV) relaxed the lowest 3 of those to 0.04 eV/Å. The runs that made it aren't among those below.", "relaxation": "r²SCAN+rVV10 in our DFT code relaxed that cell again, to 0.01 eV/Å, on r²SCAN's lattice, at which it leaves the channel in slight tension (about 0.6% in Ge), with no spin and with only its lowest 3 Å held. No atom moved more than 1.40 Å. It wasn't searched for unstable modes.", "warnings": ["The channel is only about 2 to 3 nm thick, so it is a quantum well and not a wafer's inversion layer. The inverse capacitance includes the carriers' depth in it, and so depends on its thickness, on their sign and density, and on whether the interface holds them. In many such cells they spread through the whole well.", "The k-mesh is too coarse to resolve the subbands away from Γ, or any other valleys, and there is no spin–orbit coupling. Neither effect was tested.", "So small a cell of a glass gives only rough values."], "definitions": "The permittivity is along the film's normal. For a film of thickness t, 1/C per area is t/(ε ε₀) plus this one interface's inverse capacitance, and a capacitor's other interface adds its own. t counts from an arbitrary plane between the two sides, at the height 24.10 Å in the structure below, and each Å by which that plane is moved into the film adds 11.29/ε m²/F. A negative value only means that the film acts thinner than t. The added oxide thickness is the same quantity in Å of SiO₂. The channel's quantum capacitance is left out, and is a further term in series, which can be far larger.", "with_relaxed_ions": {"method": "r²SCAN+rVV10, on 4×4 k-points with 0.026 eV of Fermi–Dirac smearing. A charged sheet over the film draws in 3×10¹² holes per cm², and the values come from a straight line through the potential's change in the film. The ions relax in its field, at 0 K, with the film free along its normal and in shear but clamped in its plane. Constant forces cancel those that the first relaxation left.", "program": "Our DFT code (PAW, 500 eV)", "known_error": "The inverse capacitance depends on the model by several m²/F. Two of CaF₂ on Si(111), with 20 and 30 Å of Si, differ by 3.2. Four of SiO₂ on Si(001), with different bonding, were nearly 5 apart in a trial, which missed our bar of 2.9. The permittivity's error is unknown here. In thicker, unstrained crystalline films on metals it was a median of 4% from measurements, but four of five above 30 were 18 to 110% too high.", "warnings": ["Some of these results are doubtful; see the notes after them."], "why_null": "This polar slab has a field of its own, stronger than the gate's. That holds the holes against the interface, which lowers the inverse capacitance.", "errors_from_the_lines_bend_and_any_leak_alone": {"permittivity": 0.05, "inverse_capacitance_m2_per_F": 0.3}, "static_permittivity": 3.91, "inverse_interface_capacitance_m2_per_F": null, "added_oxide_thickness_A": null, "notes_on_the_results": {"warnings": ["The gate stack's results may be inaccurate because the permittivity varies by 1.3% near the middle of the film. Use a thicker film of one material."]}}, "with_frozen_ions": {"method": "r²SCAN+rVV10, on 4×4 k-points with 0.026 eV of Fermi–Dirac smearing. A charged sheet over the film draws in 3×10¹² holes per cm², and the values come from a straight line through the potential's change in the film. The ions are frozen.", "program": "Our DFT code (PAW, 500 eV)", "known_error": "The inverse capacitance depends on the model by several m²/F. Two of CaF₂ on Si(111), with 20 and 30 Å of Si, differ by 3.2. Four of SiO₂ on Si(001), with different bonding, were nearly 5 apart in a trial, which missed our bar of 2.9. The permittivity's error is unknown here. In thicker, unstrained crystalline films on metals it was 5% too high on average.", "why_null": "This polar slab has a field of its own, stronger than the gate's. That holds the holes against the interface, which lowers the inverse capacitance.", "errors_from_the_lines_bend_and_any_leak_alone": {"permittivity": 0.01, "inverse_capacitance_m2_per_F": 0.2}, "electronic_permittivity": 2.21, "inverse_interface_capacitance_m2_per_F": null, "added_oxide_thickness_A": null}, "structure": {"about": "As relaxed above.", "cell_in_the_plane_A": [[8.139, 0.0], [4.069, 7.048]], "symbols": "Si Si Si Si Si Si Si C C C C C C C Si Si Si Si Si Si Si C C C C C C C Si Si Si Si Si Si Si C C C C C C C Si Si Si Si Si Si Si C C C C C C C Si Si Si Si Si Si Si C C C C C C C Si Si Si Si Si Si Si C C C C C C C Si Si Si Si Si Si Si C C C C C C C H H H H H H H Si Si Si Si Si Si Si Si Si Si Si Si Si Si Si Si Si Si Si O O O O O O O O O O O O O O O O O O O O O O O O O O O O O O O O O O O O O O O H H H H H", "positions_A": "0.03 0.00 23.24; 2.33 2.01 23.23; 5.17 1.02 23.21; 4.69 4.05 23.34; 7.53 2.92 23.38; 6.97 6.06 23.26; 9.90 5.06 23.38; 3.46 0.67 22.56; 2.92 3.71 22.74; 5.81 2.69 22.68; 5.24 5.70 22.66; 8.73 1.68 22.64; 8.14 4.66 22.81; 10.46 6.73 22.68; 3.48 0.67 20.73; 2.92 3.70 20.82; 5.81 2.69 20.79; 5.24 5.71 20.78; 8.72 1.68 20.77; 8.14 4.68 20.85; 10.46 6.71 20.79; 1.73 0.33 20.13; 4.07 2.36 20.15; 3.49 5.37 20.17; 6.97 1.35 20.16; 6.41 4.36 20.17; 9.31 3.36 20.18; 8.72 6.36 20.17; 1.74 0.34 18.26; 4.07 2.36 18.27; 3.49 5.37 18.27; 6.97 1.34 18.27; 6.40 4.36 18.28; 9.30 3.36 18.28; 8.72 6.37 18.27; 3.49 0.67 17.64; 2.90 3.70 17.64; 5.81 2.69 17.64; 5.23 5.70 17.64; 8.72 1.68 17.64; 8.14 4.70 17.64; 10.46 6.71 17.64; 3.49 0.67 15.76; 2.91 3.69 15.75; 5.81 2.69 15.75; 5.23 5.70 15.75; 8.72 1.68 15.75; 8.14 4.70 15.75; 10.46 6.71 15.75; 0.00 0.00 15.13; 2.33 2.01 15.13; 5.23 1.01 15.13; 4.65 4.03 15.12; 7.56 3.02 15.12; 6.98 6.04 15.13; 9.88 5.04 15.13; 4.07 7.05 13.24; 2.33 2.01 13.24; 5.23 1.01 13.24; 4.65 4.03 13.24; 7.56 3.02 13.24; 6.98 6.04 13.24; 9.88 5.04 13.24; 3.49 0.67 12.60; 2.91 3.69 12.60; 5.81 2.69 12.60; 5.23 5.71 12.60; 8.72 1.68 12.60; 8.14 4.70 12.60; 10.46 6.71 12.60; 3.49 0.67 10.72; 2.91 3.69 10.72; 5.81 2.69 10.72; 5.23 5.71 10.72; 8.72 1.68 10.72; 8.14 4.70 10.72; 10.46 6.71 10.72; 1.74 0.34 10.09; 4.07 2.35 10.09; 3.49 5.37 10.09; 6.98 1.34 10.09; 6.39 4.36 10.09; 9.30 3.36 10.09; 8.72 6.38 10.09; 1.74 0.34 8.20; 4.07 2.35 8.20; 3.49 5.37 8.20; 6.98 1.34 8.20; 6.39 4.36 8.20; 9.30 3.36 8.20; 8.72 6.38 8.20; 3.49 0.67 7.60; 2.91 3.69 7.60; 5.81 2.69 7.60; 5.23 5.71 7.60; 8.72 1.68 7.60; 8.14 4.70 7.60; 10.46 6.71 7.60; 3.49 0.67 6.50; 2.91 3.69 6.50; 5.81 2.69 6.50; 5.23 5.71 6.50; 8.72 1.68 6.50; 8.14 4.70 6.50; 10.46 6.71 6.50; 8.97 2.13 28.49; 3.41 0.71 25.47; 4.90 4.32 26.57; 7.68 1.14 25.90; 4.96 1.15 30.86; 7.64 5.66 30.97; 7.95 1.01 31.15; 3.83 3.09 32.81; 7.96 3.77 35.22; 4.79 4.01 37.66; 9.00 3.52 32.35; 7.63 4.86 28.06; 5.22 2.16 35.34; 6.25 6.04 35.79; 6.42 -0.25 36.53; 10.31 5.77 26.50; 1.00 1.45 36.95; 5.26 5.73 32.79; 3.78 1.90 28.08; 7.31 5.71 29.39; 2.42 1.87 24.88; 4.69 7.04 32.08; 8.68 4.09 33.82; 7.92 3.34 28.57; 6.31 4.91 27.12; 6.40 5.10 31.84; 8.93 4.72 31.26; 7.02 6.31 24.89; 5.58 0.59 35.41; 3.41 0.68 27.07; 4.87 4.15 24.96; 4.74 2.88 27.25; 4.84 2.52 31.68; 3.89 0.11 31.48; 5.15 5.23 36.65; 7.43 2.51 25.01; 7.91 2.42 31.92; 3.58 5.15 27.03; 2.39 2.59 28.55; 7.74 0.63 36.91; 4.64 1.37 29.31; 2.32 2.83 32.32; 6.43 0.51 30.96; 8.76 1.42 27.06; 0.13 0.03 24.86; 6.45 0.34 26.62; 4.07 4.67 32.97; 10.01 5.19 25.00; 4.68 2.63 36.79; 4.87 1.04 24.82; 9.01 5.36 27.36; 5.85 6.11 34.23; 7.65 5.20 35.94; 6.54 3.03 34.94; 4.08 2.36 34.22; 8.94 2.84 36.11; 2.20 0.51 36.35; 8.69 1.12 29.71; 5.64 -0.42 37.77; 1.35 1.81 38.32; 10.83 5.51 35.90; 3.48 4.28 38.28; 5.86 3.86 38.67"}, "run_times": ["r²SCAN+rVV10 relaxation of the stack in our DFT code (168 atoms): 334 s on 32 vCPUs (AMD EPYC).", "r²SCAN+rVV10 gating of the stack with frozen ions in our DFT code (168 atoms): 486 s on 16 vCPUs (AMD EPYC).", "r²SCAN+rVV10 gating of the stack with relaxed ions in our DFT code (168 atoms): 966 s on 32 vCPUs (AMD EPYC)."]}